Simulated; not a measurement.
{"formula": "HgGeF5", "space_group": "P-1", "property": "effective masses", "method": {"name": "r²SCAN+rVV10 without spin–orbit coupling or phonons, as the bare bands' conductivity masses, averaged over each edge's carriers at 300 K", "program": "The DFT code and BoltzTraP2 26.3.1", "known_error": "We have no test on bands as narrow as its holes', whose masses depend strongly on the functional, and whose real carriers often hop as small polarons, while in our tests the electrons' masses of 12 semiconductors were 8% off HSE06's."}, "notes": ["A carrier's mass is the harmonic mean over directions.", "The distance to the next band is the least at one k-point, among the states within 0.1 eV of the edge.", "Coordinates of k are in the reciprocal axes of the conventional cell.", "The remaining notes are on the crystal's structure and ground state.", "The gap of a halide in r²SCAN+rVV10 is typically 25 to 35% too narrow, by our tests."], "caution": "The crystal's structure or ground state is in some doubt; see the notes after the results.", "values": {"electron_mass_mₑ": 1.0, "electron_masses_by_direction_mₑ": {"at 13° from [1−11]": 0.57, "at 13° from [110]": 1.4, "at 18° from [10−1]": 2.1}, "electron_mass_within_layers_mₑ": 0.89, "electron_density_of_states_mass_mₑ": 1.1, "effective_density_of_conduction_states_at_300_K_per_cm3": 3e+19, "conduction_bottom_at": "zone-boundary point k = (0, 0, 0.5)", "distance_to_the_next_conduction_band_eV": 2.68, "hole_mass_mₑ": 4.4, "hole_masses_by_direction_mₑ": {"at 15° from the normal to the bc plane": 2.5, "at 15° from b": 4.2, "at 8° from the normal to the ab plane": 24}, "hole_mass_within_layers_mₑ": 6.0, "hole_density_of_states_mass_mₑ": 6.7, "effective_density_of_valence_states_at_300_K_per_cm3": 4.4e+20, "valence_top_at": "zone-boundary point k = (0.5, 0.5, 0.5)", "distance_to_the_next_valence_band_eV": 1.92}, "structure": {"cell": {"a": 5.506, "b": 5.641, "c": 7.128, "alpha": 69.27, "beta": 80.82, "gamma": 92.34}, "sites": [["Hg", "2i", 0.4124, 0.5965, 0.3385], ["Ge", "1a", 0, 0, 0], ["Ge", "1b", 0, 0, 0.5], ["F", "2i", -0.0138, 0.3324, 0.3896], ["F", "2i", 0.1143, 1.0483, 0.7242], ["F", "2i", 0.2427, 0.7961, 0.0646], ["F", "2i", 0.2033, 0.2633, 0.9669], ["F", "2i", 0.3087, 0.0401, 0.3724]], "relaxed_in": "r²SCAN+rVV10", "starting_structure": "a guess, made by putting other elements into another crystal's structure, and relaxing or resizing it with learned potentials"}, "ground_state": {"method": "r²SCAN+rVV10", "program": "dft", "energy_above_hull_meV_per_atom": 0, "magnetic_order": "none"}, "notes_on_the_results": {"notes": ["The remaining notes are on the crystal's structure and ground state.", "The crystal's relaxation moved far from the starting structure."]}, "run_times": {"this_property": ["r²SCAN+rVV10 single point with band energies, 5 runs (14 atoms, 48 k-points): from 13 s (bands at 272 k-points) to 28 s (bands at 302 k-points) on 16 vCPUs (Intel Xeon), summing to 1.7 min.", "BoltzTraP2, band interpolation and Boltzmann transport (14 atoms, 2 bands, 675 irreducible k-points): 8 s on 4 vCPUs (AMD EPYC).", "Together these used 27 vCPU-minutes."]}}